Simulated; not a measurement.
{"formula": "BaSr3Nb4O12", "space_group": "P4/mmm", "property": "plasma frequency and Fermi velocity", "method": {"name": "r²SCAN", "program": "The DFT code and BoltzTraP2 26.3.1", "known_error": "In our tests on 28 metals, its plasma frequencies missed the measured ones by 13% in the median and were mostly too high, most of all in the magnets Fe and FeSn, at 1.7 and 2.6 times the measured."}, "notes": ["BoltzTraP2 interpolated the bands from 2329 irreducible k-points. The sums over the Fermi surface are at 300 K, without spin–orbit coupling. The plasma frequency is Drude's, unscreened. All electrons are taken to have one mean free path λ, which isn't calculated. Correlations that make electrons heavier are left out."], "values": {"plasma_frequency_eV": 4.76, "rms_fermi_velocity_1e5_m_per_s": 6.94, "resistivity_times_mean_free_path_1e-16_ohm_m2": 15.0, "lowest_plasma_frequency_eV": 4.75, "highest_plasma_frequency_eV": 4.78, "resistivity_times_mean_free_path_along_best_axis_1e-16_ohm_m2": 15.0, "resistivity_times_mean_free_path_along_worst_axis_1e-16_ohm_m2": 15.1}, "structure": {"cell": {"a": 5.73, "c": 8.111}, "sites": [["Ba", "1a", 0, 0, 0], ["Sr", "1b", 0, 0, 0.5], ["Sr", "1c", 0.5, 0.5, 0], ["Sr", "1d", 0.5, 0.5, 0.5], ["Nb", "4i", 0, 0.5, 0.2518], ["O", "2e", 0, 0.5, 0.5], ["O", "2f", 0, 0.5, 0], ["O", "8r", 0.2519, 0.2519, 0.2536]], "relaxed_in": "r²SCAN", "starting_structure": "a guess, made by putting other elements into another crystal's structure, and relaxing or resizing it with learned potentials"}, "ground_state": {"method": "r²SCAN", "program": "dft", "energy_above_hull_meV_per_atom": 3, "magnetic_order": "none"}, "notes_on_the_results": {"notes": ["The plasma frequency is 4.75 eV in the ab plane and 4.78 along c, with a root mean square of 4.76. On their own k-mesh, these sums have 0.24 states per eV and atom at the Fermi level.", "The resistivity times λ is 15.1 × 10⁻¹⁶ Ω m² in the ab plane and 15.0 along c, with a harmonic mean of 15.0.", "The remaining notes are on the crystal's structure and ground state.", "The crystal's relaxation began in space group Amm2 with 20 atoms in the primitive cell, and ended within 0.03 Å of the higher symmetry of space group P4/mmm."]}, "run_times": {"this_property": ["r²SCAN single point with band energies, 10 runs (20 atoms, 192 k-points): from 21 s (bands at 55 k-points) to 99 s (bands at 1,165 k-points) on 16 vCPUs (AMD EPYC), summing to 11 min.", "BoltzTraP2, band interpolation and Boltzmann transport, 5 runs (20 atoms, 6 bands): from 5 s (55 irreducible k-points) to 54 s (2,329 irreducible k-points) on 4 vCPUs (AMD EPYC), summing to 77 s.", "Together these used 2.9 vCPU-hours."]}}